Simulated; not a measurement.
{"series": "Selective deposition: each precursor on a layer of HCOOH [formic acid] on amorphous SiO₂ with 4.1 OH per nm²", "what_changes": "the precursor", "about": "These values are gathered from the members' own records, and the series may have further members that aren't given here. A pair of members is compared in the methods that have both. The methods disagree on it if two put it in opposite orders, each by more than any stated margin, and it's otherwise too close to tell if one is within that margin. Signs are counted likewise. A percentage is null where the mean size is within the margin. Agreement between methods doesn't show that they're right.", "quantities": [{"quantity": "the whole precursor's adsorption energy on the full layer, in eV", "methods_and_checks": ["Plane-wave PAW DFT on slabs in the DFT code. Learned potentials proposed the structures, r²SCAN+rVV10 converged them, and any other method is a single point on those. Energies have no zero-point terms. Each member has the fastest of its searched reactions, by transition-state theory at 250 °C and 10 Pa, so the sort can change along the series. A product can fall back until its by-product leaves, or until a further step uses it up, which is assumed to take a second. An H atom that splits off an arriving molecule on a metal is assumed not to return. The layer is one packing in a small periodic cell, on an ideal slab, and a missing molecule repeats in every cell. A real layer has a range of gaps, and boundaries and dirt, and can spread aside to make room. A co-reactant can also change it, as by hydrolysing a silane's remaining ligands. So these numbers don't say whether a real film grows. No barrier in a layer has been checked against a measurement. Forty cases on layers were searched again, from another seed and with twice the effort. In r²SCAN+rVV10, 76 bound states moved by 0.06 eV on average (5% of the binding), and three were lower by 0.2 to 0.9 eV. 126 reactions' tops moved by 0.15 eV (13% of their mean distance from the gas's level): 12 were lower by 0.2 to 1.3 eV, and 14 higher by 0.2 to 1.0. So the fastest rate at 250 °C moved over a hundredfold on 17 of 75 faces. Both searches share their potentials and their rules for sites, and can miss the same path. These are calculated steps on ideal slabs, and no forecast of whether or where a film grows, even where the methods agree. A rule that we built on such steps called 22 of 50 published cases of selective deposition rightly (44%), where always saying “no selectivity” gets 25."], "members": [{"member": "Hf(NMe₂)₄ [tetrakis(dimethylamido)hafnium]", "r²SCAN+rVV10": -0.92, "rev-vdW-DF2": -0.67, "optB88-vdW": -1.07, "HSE06-D3(BJ)": -0.82, "ωB97M-V": -1.0}, {"member": "HfCl₄ [hafnium tetrachloride]", "r²SCAN+rVV10": -1.29, "rev-vdW-DF2": -1.01, "optB88-vdW": -1.27, "HSE06-D3(BJ)": -1.29, "ωB97M-V": -1.39}, {"member": "Mo(CO)₆ [hexacarbonylmolybdenum]", "r²SCAN+rVV10": -0.55, "rev-vdW-DF2": -0.43, "optB88-vdW": -0.69, "HSE06-D3(BJ)": -0.6, "ωB97M-V": -0.58}, {"member": "MoCl₅ [molybdenum pentachloride]", "r²SCAN+rVV10": -0.96, "rev-vdW-DF2": -0.81, "optB88-vdW": -1.03, "HSE06-D3(BJ)": -0.96}, {"member": "MoO₂Cl₂ [dichlorodioxomolybdenum]", "r²SCAN+rVV10": -0.96, "rev-vdW-DF2": -0.74, "optB88-vdW": -0.98, "HSE06-D3(BJ)": -1.0, "ωB97M-V": -1.0}, {"member": "Ru(tmm)(CO)₃ [tricarbonyl(trimethylenemethane)ruthenium]", "r²SCAN+rVV10": -0.54, "rev-vdW-DF2": -0.47, "optB88-vdW": -0.69, "HSE06-D3(BJ)": -0.59, "ωB97M-V": -0.57}, {"member": "RuO₄ [ruthenium tetroxide]", "r²SCAN+rVV10": -0.73, "rev-vdW-DF2": -0.49, "optB88-vdW": -0.75, "HSE06-D3(BJ)": -0.69, "ωB97M-V": -0.68}]}, {"quantity": "the energy of the fastest reaction's top on the full layer, from the reactants, in eV", "methods_and_checks": ["Plane-wave PAW DFT on slabs in the DFT code. Learned potentials proposed the structures, r²SCAN+rVV10 converged them, and any other method is a single point on those. Energies have no zero-point terms. Each member has the fastest of its searched reactions, by transition-state theory at 250 °C and 10 Pa, so the sort can change along the series. A product can fall back until its by-product leaves, or until a further step uses it up, which is assumed to take a second. An H atom that splits off an arriving molecule on a metal is assumed not to return. The layer is one packing in a small periodic cell, on an ideal slab, and a missing molecule repeats in every cell. A real layer has a range of gaps, and boundaries and dirt, and can spread aside to make room. A co-reactant can also change it, as by hydrolysing a silane's remaining ligands. So these numbers don't say whether a real film grows. No barrier in a layer has been checked against a measurement. Forty cases on layers were searched again, from another seed and with twice the effort. In r²SCAN+rVV10, 76 bound states moved by 0.06 eV on average (5% of the binding), and three were lower by 0.2 to 0.9 eV. 126 reactions' tops moved by 0.15 eV (13% of their mean distance from the gas's level): 12 were lower by 0.2 to 1.3 eV, and 14 higher by 0.2 to 1.0. So the fastest rate at 250 °C moved over a hundredfold on 17 of 75 faces. Both searches share their potentials and their rules for sites, and can miss the same path. These are calculated steps on ideal slabs, and no forecast of whether or where a film grows, even where the methods agree. A rule that we built on such steps called 22 of 50 published cases of selective deposition rightly (44%), where always saying “no selectivity” gets 25."], "members": [{"member": "Hf(NMe₂)₄ [tetrakis(dimethylamido)hafnium]", "note": "Hf(NMe₂)₄ → its products* (C–N formed and Hf–N parted). It's taken to have no barrier, which DFT didn't test. Somewhere on its path other bonds changed too, or an inhibitor was pushed up."}, {"member": "HfCl₄ [hafnium tetrachloride]", "note": "[CHO₂]* + HfCl₄ → Cl* + [CHO₂]HfCl₃, where the inhibitor's group is in square brackets. Its top is a constrained structure, and no saddle.", "r²SCAN+rVV10": 0.01, "rev-vdW-DF2": 0.29, "optB88-vdW": 0.01, "HSE06-D3(BJ)": 0.1, "ωB97M-V": -0.06}, {"member": "Mo(CO)₆ [hexacarbonylmolybdenum]", "note": "[CHO₂]* + Mo(CO)₆ → [CHO₂]Mo(CO)₅* + CO, where the inhibitor's group is in square brackets. Its top is a constrained structure, and no saddle.", "r²SCAN+rVV10": 0.81, "rev-vdW-DF2": 0.94, "optB88-vdW": 0.66, "HSE06-D3(BJ)": 0.84, "ωB97M-V": 0.77}, {"member": "MoCl₅ [molybdenum pentachloride]", "note": "[CHO₂]* + MoCl₅ → Cl* + [CHO₂]MoCl₄, where the inhibitor's group is in square brackets.", "r²SCAN+rVV10": 0.24, "rev-vdW-DF2": 0.33, "optB88-vdW": 0.07, "HSE06-D3(BJ)": 0.3}, {"member": "MoO₂Cl₂ [dichlorodioxomolybdenum]", "note": "[CHO₂]* + MoO₂Cl₂ → Cl* + [CHO₂]MoO₂Cl, where the inhibitor's group is in square brackets.", "r²SCAN+rVV10": 0.81, "rev-vdW-DF2": 1.03, "optB88-vdW": 0.81, "HSE06-D3(BJ)": 0.94, "ωB97M-V": 0.82}, {"member": "Ru(tmm)(CO)₃ [tricarbonyl(trimethylenemethane)ruthenium]", "note": "Ru(tmm)(CO)₃ → Ru(tmm)(CO)₂* + CO.", "r²SCAN+rVV10": 1.28, "rev-vdW-DF2": 1.36, "optB88-vdW": 1.0, "HSE06-D3(BJ)": 1.27, "ωB97M-V": 1.05}, {"member": "RuO₄ [ruthenium tetroxide]", "note": "[CO₂]H* + RuO₄ → [CO₂]ORuO₂(OH)*, where the inhibitor's group is in square brackets.", "r²SCAN+rVV10": 0.09, "rev-vdW-DF2": 0.26, "optB88-vdW": 0.13, "HSE06-D3(BJ)": 0.23, "ωB97M-V": 0.48}]}, {"quantity": "the whole precursor's adsorption energy on the layer with one molecule missing, in eV", "methods_and_checks": ["Plane-wave PAW DFT on slabs in the DFT code. Learned potentials proposed the structures, r²SCAN+rVV10 converged them, and any other method is a single point on those. Energies have no zero-point terms. Each member has the fastest of its searched reactions, by transition-state theory at 250 °C and 10 Pa, so the sort can change along the series. A product can fall back until its by-product leaves, or until a further step uses it up, which is assumed to take a second. An H atom that splits off an arriving molecule on a metal is assumed not to return. The layer is one packing in a small periodic cell, on an ideal slab, and a missing molecule repeats in every cell. A real layer has a range of gaps, and boundaries and dirt, and can spread aside to make room. A co-reactant can also change it, as by hydrolysing a silane's remaining ligands. So these numbers don't say whether a real film grows. No barrier in a layer has been checked against a measurement. Forty cases on layers were searched again, from another seed and with twice the effort. In r²SCAN+rVV10, 76 bound states moved by 0.06 eV on average (5% of the binding), and three were lower by 0.2 to 0.9 eV. 126 reactions' tops moved by 0.15 eV (13% of their mean distance from the gas's level): 12 were lower by 0.2 to 1.3 eV, and 14 higher by 0.2 to 1.0. So the fastest rate at 250 °C moved over a hundredfold on 17 of 75 faces. Both searches share their potentials and their rules for sites, and can miss the same path. These are calculated steps on ideal slabs, and no forecast of whether or where a film grows, even where the methods agree. A rule that we built on such steps called 22 of 50 published cases of selective deposition rightly (44%), where always saying “no selectivity” gets 25."], "members": [{"member": "Hf(NMe₂)₄ [tetrakis(dimethylamido)hafnium]", "r²SCAN+rVV10": -1.11, "rev-vdW-DF2": -0.84, "optB88-vdW": -1.23, "HSE06-D3(BJ)": -0.98, "ωB97M-V": -1.18}, {"member": "HfCl₄ [hafnium tetrachloride]", "r²SCAN+rVV10": -1.19, "rev-vdW-DF2": -0.89, "optB88-vdW": -1.05, "HSE06-D3(BJ)": -1.07, "ωB97M-V": -1.25}, {"member": "Mo(CO)₆ [hexacarbonylmolybdenum]", "r²SCAN+rVV10": -0.88, "rev-vdW-DF2": -0.59, "optB88-vdW": -1.04, "HSE06-D3(BJ)": -0.79, "ωB97M-V": -0.96}, {"member": "MoCl₅ [molybdenum pentachloride]", "r²SCAN+rVV10": -0.98, "rev-vdW-DF2": -0.8, "optB88-vdW": -1.06, "HSE06-D3(BJ)": -1.01}, {"member": "MoO₂Cl₂ [dichlorodioxomolybdenum]", "r²SCAN+rVV10": -1.03, "rev-vdW-DF2": -0.86, "optB88-vdW": -1.07, "HSE06-D3(BJ)": -1.12, "ωB97M-V": -1.06}, {"member": "Ru(tmm)(CO)₃ [tricarbonyl(trimethylenemethane)ruthenium]", "r²SCAN+rVV10": -0.6, "rev-vdW-DF2": -0.46, "optB88-vdW": -0.74, "HSE06-D3(BJ)": -0.59, "ωB97M-V": -0.63}, {"member": "RuO₄ [ruthenium tetroxide]", "r²SCAN+rVV10": -0.72, "rev-vdW-DF2": -0.49, "optB88-vdW": -0.75, "HSE06-D3(BJ)": -0.71}]}, {"quantity": "the energy of the fastest reaction's top on the layer with one molecule missing, from the reactants, in eV", "methods_and_checks": ["Plane-wave PAW DFT on slabs in the DFT code. Learned potentials proposed the structures, r²SCAN+rVV10 converged them, and any other method is a single point on those. Energies have no zero-point terms. Each member has the fastest of its searched reactions, by transition-state theory at 250 °C and 10 Pa, so the sort can change along the series. A product can fall back until its by-product leaves, or until a further step uses it up, which is assumed to take a second. An H atom that splits off an arriving molecule on a metal is assumed not to return. The layer is one packing in a small periodic cell, on an ideal slab, and a missing molecule repeats in every cell. A real layer has a range of gaps, and boundaries and dirt, and can spread aside to make room. A co-reactant can also change it, as by hydrolysing a silane's remaining ligands. So these numbers don't say whether a real film grows. No barrier in a layer has been checked against a measurement. Forty cases on layers were searched again, from another seed and with twice the effort. In r²SCAN+rVV10, 76 bound states moved by 0.06 eV on average (5% of the binding), and three were lower by 0.2 to 0.9 eV. 126 reactions' tops moved by 0.15 eV (13% of their mean distance from the gas's level): 12 were lower by 0.2 to 1.3 eV, and 14 higher by 0.2 to 1.0. So the fastest rate at 250 °C moved over a hundredfold on 17 of 75 faces. Both searches share their potentials and their rules for sites, and can miss the same path. These are calculated steps on ideal slabs, and no forecast of whether or where a film grows, even where the methods agree. A rule that we built on such steps called 22 of 50 published cases of selective deposition rightly (44%), where always saying “no selectivity” gets 25."], "members": [{"member": "Hf(NMe₂)₄ [tetrakis(dimethylamido)hafnium]", "note": "O–H* + Hf(NMe₂)₄ → O–Hf(NMe₂)₃* + HNMe₂. Its top is a constrained structure, and no saddle.", "r²SCAN+rVV10": -1.05, "rev-vdW-DF2": -0.79, "optB88-vdW": -1.2, "HSE06-D3(BJ)": -0.83, "ωB97M-V": -1.02}, {"member": "HfCl₄ [hafnium tetrachloride]", "note": "O–H* + HfCl₄ → O–HfCl₃* + HCl.", "r²SCAN+rVV10": -0.64, "rev-vdW-DF2": -0.27, "optB88-vdW": -0.5, "HSE06-D3(BJ)": -0.37, "ωB97M-V": -0.65}, {"member": "Mo(CO)₆ [hexacarbonylmolybdenum]", "note": "[CHO₂]* + Mo(CO)₆ → [CHO₂]Mo(CO)₅* + CO, where the inhibitor's group is in square brackets. Its top is a constrained structure, and no saddle.", "r²SCAN+rVV10": 0.66, "rev-vdW-DF2": 0.84, "optB88-vdW": 0.47, "HSE06-D3(BJ)": 0.69, "ωB97M-V": 0.63}, {"member": "MoCl₅ [molybdenum pentachloride]", "note": "[CHO₂]* + MoCl₅ → Cl* + [CHO₂]MoCl₄, where the inhibitor's group is in square brackets.", "r²SCAN+rVV10": 0.19, "rev-vdW-DF2": 0.25, "optB88-vdW": 0.02, "HSE06-D3(BJ)": 0.23}, {"member": "MoO₂Cl₂ [dichlorodioxomolybdenum]", "note": "O–H* + MoO₂Cl₂ → O–MoO₂Cl* + HCl.", "r²SCAN+rVV10": 0.18, "rev-vdW-DF2": 0.44, "optB88-vdW": 0.28, "HSE06-D3(BJ)": 0.37, "ωB97M-V": 0.27}, {"member": "Ru(tmm)(CO)₃ [tricarbonyl(trimethylenemethane)ruthenium]", "note": "[CHO₂]* + Ru(tmm)(CO)₃ → [CHO₂]Ru(tmm)(CO)₂* + CO, where the inhibitor's group is in square brackets.", "r²SCAN+rVV10": 1.17, "rev-vdW-DF2": 1.27, "optB88-vdW": 0.9, "HSE06-D3(BJ)": 1.19, "ωB97M-V": 1.02}, {"member": "RuO₄ [ruthenium tetroxide]", "note": "[CO₂]H* + RuO₄ → [CO₂]ORuO₂(OH)*, where the inhibitor's group is in square brackets.", "r²SCAN+rVV10": 0.19, "rev-vdW-DF2": 0.28, "optB88-vdW": 0.11, "HSE06-D3(BJ)": 0.16}]}]}